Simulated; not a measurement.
{"subject": "Segregation of In to the (10-13)[1-210] symmetric tilt boundary of Ru (hcp)", "series": ["Guests at the (10-13)[1-210] symmetric tilt boundary of Ru (hcp), in which the guest changes", "In at the grain boundaries of Ru (hcp), in which the boundary changes", "In at the (10-13)[1-210] symmetric tilt boundary of hcp metals, in which the host changes"], "method": "Plane-wave PAW r²SCAN, at a cutoff of 450 eV, with no spin–orbit coupling, zero-point energy or entropy. The periodic cell has 132 sites and one guest for every 0.67 nm² of the boundary, 8.1 Å from its images. Its size is fixed, and its second boundary, whose atoms are held, is 13.5 Å away. The learned potential PET-MAD proposed forms at the boundary from 22 starts. r²SCAN relaxed 6 of those forms, mostly the likeliest to be lowest. The perfect crystal, in a cell of 96 sites, was searched likewise. The starts had the guest both on sites and in holes, and an atom that it replaces goes to the perfect crystal. A guest beside a vacancy wasn't tried, and a large one may lie lower there. Relaxations ran to 0.015 eV/Å, looser than the program's default, on 6 k-points with a Gaussian smearing of 0.25 eV. Each energy is a single point on 30 k-points, at a smearing of 0.15 eV, with a search for lower electronic states, extrapolated to no smearing. In those the program solves a few k-points and interpolates to the rest, which isn't its default, and the search's trials take a coarser mesh. The other cells' meshes are about as dense. The other methods are such single points on r²SCAN's lowest structures, scaled to their own volume of Ru: PBEsol (360 eV, lengths × 0.9954) and RPBE (360 eV, lengths × 1.0116). Neighbours are an element's atoms up to 1.25 times as far as its nearest. A segregation energy is a form's energy less that of the guest's lowest form in the perfect crystal, so a negative one means that the boundary binds it. Whether the guest would dissolve or precipitate isn't tested.", "known_errors": "In our tests on 14 cases in metals, twice the area moved the lowest segregation energy by 0.04 eV on average (6% of the mean size, and at most 0.20 eV), and the change in the work of separation by 0.05 eV on average (5% of the mean size, and at most 0.39 eV). Harder searches on other potentials found a form over 0.05 eV lower, in the bulk or at the boundary, in none of 40 random cases, and on the faces in 1 of 40.", "lab_check": "This sort missed its lab check, of segregation energies in metals. Differences between guests' enthalpies in one metal were off by 0.43 eV, or 139% of their measured size. The median of three of our higher-energy boundaries stood for a polycrystal. Ours is the lowest site's energy at 0 K, while a measurement is made hot, and averages over many sites.", "clean_boundary": {"method": "r²SCAN", "crystal": "hcp", "disorientation_deg": 62.47, "energy_J_m2": 0.772, "excess_volume_A": 0.11, "work_of_separation_J_m2": 5.85, "roomiest_hole_radius_A": 2.06, "roomiest_hole_radius_in_the_bulk_A": 1.89, "repeat_in_coincidence_cells": 1, "found_by": "A search of 1,768 trials on interatomic potentials, ranked by the learned PET-MAD, varied the grains' slide, the boundary's number of atoms and its repeat, at the crystal's composition. r²SCAN relaxed the lowest candidates, and this is the lowest of those that ended soundly, or the simplest that ties with it."}, "in_the_perfect_crystal": [{"form": "in place of Ru", "r²SCAN": {"site_without_the_guest": {"neighbours": "12 Ru at a mean 2.67 Å", "Voronoi_volume_A3": 13.5}, "guest_to_neighbours_A": {"Ru": [2.72, 2.72, 2.72, 2.72, 2.72, 2.72, 2.76, 2.76, 2.76, 2.76, 2.76, 2.77]}, "guest_Voronoi_volume_A3": 14.6, "largest_move_of_the_host_A": 0.08, "guest_Bader_charge_e": 0.59}}], "at_the_boundary": [{"form": "in place of Ru, on the plane (the roomiest site)", "such_places_per_nm2": 4.5, "r²SCAN": {"site_without_the_guest": {"neighbours": "12 Ru at a mean 2.73 Å", "Voronoi_volume_A3": 14.6}, "guest_to_neighbours_A": {"Ru": [2.78, 2.78, 2.79, 2.79, 2.8, 2.8, 2.8, 2.81, 2.82, 2.82, 2.82, 2.83]}, "guest_Voronoi_volume_A3": 15.9, "largest_move_of_the_host_A": 0.09, "guest_Bader_charge_e": 0.57}}, {"form": "in place of Ru, 1.3 Å from the plane", "such_places_per_nm2": 9.0, "r²SCAN": {"site_without_the_guest": {"neighbours": "11 Ru at a mean 2.65 Å", "Voronoi_volume_A3": 13.8}, "guest_to_neighbours_A": {"Ru": [2.58, 2.69, 2.7, 2.7, 2.75, 2.75, 2.76, 2.79, 2.79, 2.79, 2.79]}, "guest_Voronoi_volume_A3": 15.2, "largest_move_of_the_host_A": 0.13, "guest_Bader_charge_e": 0.54}}, {"form": "in place of Ru, 2.3 Å from the plane", "such_places_per_nm2": 9.0, "r²SCAN": {"site_without_the_guest": {"neighbours": "12 Ru at a mean 2.69 Å", "Voronoi_volume_A3": 13.7}, "guest_to_neighbours_A": {"Ru": [2.67, 2.72, 2.72, 2.77, 2.77, 2.77, 2.77, 2.78, 2.78, 2.79, 2.81, 2.82]}, "guest_Voronoi_volume_A3": 14.9, "largest_move_of_the_host_A": 0.12, "guest_Bader_charge_e": 0.55}}, {"form": "in place of Ru, 1.3 Å from the plane", "such_places_per_nm2": 9.0, "r²SCAN": {"site_without_the_guest": {"neighbours": "12 Ru at a mean 2.69 Å", "Voronoi_volume_A3": 13.7}, "guest_to_neighbours_A": {"Ru": [2.71, 2.72, 2.75, 2.75, 2.75, 2.75, 2.77, 2.77, 2.8, 2.8, 2.83, 2.83]}, "guest_Voronoi_volume_A3": 15.0, "largest_move_of_the_host_A": 0.14, "guest_Bader_charge_e": 0.57}}, {"form": "in place of Ru, on the plane (the tightest site)", "such_places_per_nm2": 4.5, "r²SCAN": {"site_without_the_guest": {"neighbours": "12 Ru at a mean 2.67 Å", "Voronoi_volume_A3": 13.4}, "guest_to_neighbours_A": {"Ru": [2.68, 2.68, 2.72, 2.72, 2.72, 2.72, 2.75, 2.76, 2.76, 2.76, 2.8, 2.8]}, "guest_Voronoi_volume_A3": 14.5, "largest_move_of_the_host_A": 0.1, "guest_Bader_charge_e": 0.54}}, {"form": "in place of Ru, 3.6 Å from the plane", "such_places_per_nm2": 9.0, "r²SCAN": {"site_without_the_guest": {"neighbours": "12 Ru at a mean 2.68 Å", "Voronoi_volume_A3": 13.6}, "guest_to_neighbours_A": {"Ru": [2.71, 2.71, 2.72, 2.74, 2.74, 2.75, 2.77, 2.77, 2.78, 2.78, 2.79, 2.79]}, "guest_Voronoi_volume_A3": 14.7, "largest_move_of_the_host_A": 0.1, "guest_Bader_charge_e": 0.56}}], "cohesion": {"method": "The cell is parted at the weakest cut that was found for the clean boundary (others may be as weak) by 13 Å of vacuum, with a dipole correction, and relaxed. The change in the work of separation is the guest's energy on the faces less that in its lowest form at the boundary (Rice and Wang's measure), so a positive one strengthens it and a negative one embrittles it. This is ideal brittle parting, with no plasticity, and it matters only as far as the guest gathers there. r²SCAN relaxed 3 of the potential's forms on the faces.", "lab_check": "This sort passed its lab check, of the sign of a guest's effect on cohesion in metals. Most of those measurements are loose, and the size of the change is unchecked.", "doubts": ["Some of these results are doubtful; see the notes after them."], "with_the_guest_in_its_lowest_form_on_or_just_under_either_face": {"form": "in place of Ru, 0.5 Å beyond the outermost plane of a face", "r²SCAN": {"site_without_the_guest": {"neighbours": "7 Ru at a mean 2.60 Å"}, "guest_off_that_site_A": 0.45, "guest_to_neighbours_A": {"Ru": [2.81, 2.81, 2.86, 2.86, 2.87, 2.87, 2.94]}, "largest_move_of_the_host_A": 0.09, "guest_Bader_charge_e": 0.33, "change_in_work_function_eV": -0.06, "segregation_energy_eV": -2.82}, "change_in_work_of_separation_eV_per_guest": {"r²SCAN": -1.91, "PBEsol": -2.02, "RPBE": -1.84}, "at_this_coverage": {"r²SCAN": {"J_m2": -0.46, "percent_of_the_clean_work": -7.8}}, "agreement": "The methods agree on the sign. In r²SCAN, PBEsol and RPBE it lowers the work of separation of the boundary. They span 0.18 eV, or 9% of the largest."}, "with_the_guest_left_where_that_cut_finds_it": {"form": "in place of Ru, 0.3 Å beyond the outermost plane of a face", "r²SCAN": {"site_without_the_guest": {"neighbours": "7 Ru at a mean 2.61 Å"}, "guest_off_that_site_A": 0.48, "guest_to_neighbours_A": {"Ru": [2.79, 2.79, 2.85, 2.85, 2.87, 2.93, 2.93]}, "largest_move_of_the_host_A": 0.07, "guest_Bader_charge_e": 0.34, "change_in_work_function_eV": -0.05, "segregation_energy_eV": -2.78}, "change_in_work_of_separation_eV_per_guest": {"r²SCAN": -1.87, "PBEsol": -1.99, "RPBE": -1.81}, "at_this_coverage": {"r²SCAN": {"J_m2": -0.45, "percent_of_the_clean_work": -7.7}}, "agreement": "The methods agree on the sign. In r²SCAN, PBEsol and RPBE it lowers the work of this parting, which isn't the easiest. They span 0.18 eV, or 9% of the largest."}, "notes_on_the_results": {"doubts": ["In r²SCAN, on the faces, the cell without the guest is magnetic, which may be an artefact."]}}, "structure": {"about": "The lowest form at the boundary, relaxed in r²SCAN, in Å, from the guest outwards. The boundary is normal to z.", "cell": [[8.112, 0.0, 0.0], [4.056, 8.217, 0.0], [0.0, 0.0, 26.949]], "atoms": "In 0.00 0.00 0.00; Ru 0.00 2.46 -1.30; Ru 0.00 2.46 1.30; Ru 2.79 -0.08 0.00; Ru -2.79 -0.08 0.00; Ru -1.37 0.41 -2.41; Ru -1.37 0.41 2.41; Ru 1.37 0.41 -2.41; Ru 1.37 0.41 2.41; Ru 1.36 -2.06 -1.37; Ru -1.36 -2.06 -1.37; Ru -1.36 -2.06 1.37; Ru 1.37 -2.06 1.37; Ru -2.69 2.39 -1.26; Ru -2.69 2.39 1.26; Ru 2.70 2.39 -1.26; Ru 2.70 2.39 1.26; Ru 0.00 -3.85 0.00; Ru 0.00 -1.64 -3.58; Ru 0.00 -1.64 3.58; Ru 0.00 2.13 -3.85; Ru 0.00 2.13 3.85; Ru 4.06 0.38 2.32; Ru 4.06 0.38 -2.32; Ru -2.70 -3.87 0.00; Ru -4.06 -2.02 -1.35; Ru -4.05 -2.02 1.35; Ru -2.70 -1.62 -3.60; Ru -2.70 -1.62 3.60; Ru 2.71 -1.62 3.60; Ru 2.71 -1.62 -3.60; Ru 0.00 -4.08 -2.62; Ru 0.00 -4.08 2.62; Ru -2.71 2.14 3.86; Ru -2.71 2.14 -3.86; Ru 2.71 2.14 -3.86; Ru 2.71 2.14 3.86; Ru -1.36 0.13 -5.03; Ru 1.36 0.13 -5.03; Ru -1.36 0.13 5.03; Ru 1.36 0.13 5.03; Ru -2.69 -4.04 -2.63; Ru -2.69 -4.04 2.63; Ru -1.35 -3.63 -4.83; Ru -1.35 -3.63 4.83; Ru 1.35 -3.63 -4.83; Ru 1.35 -3.63 4.83; Ru 4.06 0.14 -5.02; Ru 4.06 0.14 5.02; Ru 0.00 -1.86 -6.24; Ru 0.00 -1.86 6.24; Ru -5.41 -3.87 0.00; Ru -1.35 2.58 -6.04; Ru -1.35 2.58 6.04; Ru 1.35 2.58 6.04; Ru 1.35 2.58 -6.04; Ru 2.70 -1.85 -6.24; Ru -2.70 -1.85 -6.24; Ru -2.70 -1.85 6.24; Ru 2.70 -1.85 6.24; Ru -5.42 -4.04 -2.63; Ru -5.42 -4.04 2.63; Ru 0.00 0.58 -7.25; Ru 0.00 0.58 7.25; Ru -4.05 -3.63 -4.83; Ru -4.05 -3.63 4.83; Ru 4.06 2.58 -6.05; Ru 4.06 2.58 6.05; Ru -2.71 0.59 -7.26; Ru 2.71 0.59 -7.26; Ru -2.71 0.59 7.26; Ru 2.71 0.59 7.26; Ru 1.35 -3.85 -7.45; Ru -1.35 -3.85 -7.45; Ru 1.35 -3.85 7.46; Ru -1.35 -3.85 7.46; Ru -1.35 -1.41 8.48; Ru -1.35 -1.41 -8.48; Ru 1.35 -1.41 8.48; Ru 1.35 -1.41 -8.48; Ru -1.35 2.36 -8.67; Ru 1.35 2.36 -8.67; Ru -1.35 2.36 8.67; Ru 1.35 2.36 8.67; Ru -4.06 -3.86 -7.45; Ru -4.06 -3.86 7.45; Ru -4.06 -1.40 -8.49; Ru -4.06 -1.40 8.49; Ru 4.06 2.36 -8.67; Ru 4.06 2.36 8.67; Ru 0.00 0.35 -9.91; Ru 0.00 0.35 9.91; Ru 0.00 -3.40 -9.64; Ru 0.00 -3.40 9.64; Ru 2.70 0.35 -9.91; Ru -2.70 0.35 -9.91; Ru -2.70 0.35 9.91; Ru 2.70 0.35 9.91; Ru -2.70 -3.40 -9.64; Ru -2.70 -3.40 9.64; Ru 0.00 2.79 -10.86; Ru 0.00 2.79 10.86; Ru 1.35 -1.66 -11.16; Ru -1.35 -1.66 -11.16; Ru 1.35 -1.66 11.16; Ru -1.35 -1.66 11.16; Ru 2.70 2.79 -10.86; Ru 2.70 2.79 10.86; Ru -5.41 -3.40 -9.64; Ru -5.41 -3.40 9.64; Ru -4.06 -1.67 -11.15; Ru -4.06 -1.67 11.15; Ru -1.35 0.74 12.14; Ru -1.35 0.74 -12.14; Ru 1.35 0.74 12.14; Ru 1.35 0.74 -12.14; Ru 5.41 2.79 -10.86; Ru 5.41 2.79 10.86; Ru 0.00 -3.67 -12.22; Ru 0.00 -3.67 12.22; Ru 4.06 0.74 12.14; Ru 4.06 0.74 -12.14; Ru -2.70 -3.67 -12.22; Ru -2.70 -3.67 12.22; Ru 0.00 -1.20 -13.47; Ru 0.00 2.57 -13.47; Ru -2.70 -1.20 -13.47; Ru 2.70 -1.20 -13.47; Ru -5.41 -3.67 -12.22; Ru -5.41 -3.67 12.22; Ru -2.70 2.57 -13.47; Ru 2.70 2.57 -13.47"}, "run_times": ["relaxations with the learned potential PET-MAD, which propose the guest's sites, 3 runs (96 to 132 atoms): 66 to 186 s each on 16 vCPUs (AMD EPYC, Intel Xeon).", "r²SCAN relaxation, 13 runs (96 to 132 atoms): 79 to 690 s each on 8 vCPUs (AMD EPYC, AMD EPYC 9755, Intel Xeon, Intel Xeon 6975P-C).", "r²SCAN single point, with a search for lower electronic states, in the DFT code, 2 runs (96 atoms): 659 to 3,491 s each on 8 vCPUs (AMD EPYC, Intel Xeon).", "PBEsol stresses of the perfect crystal, for its lattice, in the DFT code (2 atoms): 13 s on 16 vCPUs (AMD EPYC).", "PBEsol single point, with a search for lower electronic states, in the DFT code, 2 runs (96 atoms): 295 to 396 s each on 8 vCPUs (AMD EPYC, Intel Xeon).", "RPBE stresses of the perfect crystal, for its lattice, in the DFT code (2 atoms): 13 s on 16 vCPUs (AMD EPYC).", "RPBE single point, with a search for lower electronic states, in the DFT code, 2 runs (96 atoms): 255 to 1,150 s each on 8 vCPUs (AMD EPYC, Intel Xeon).", "r²SCAN single point, with a search for lower electronic states, in the DFT code, 7 runs (132 atoms): 697 to 970 s each on 16 vCPUs (AMD EPYC).", "PBEsol single point, with a search for lower electronic states, in the DFT code (132 atoms): 446 s on 16 vCPUs (Intel Xeon).", "PBEsol single point, with a search for lower electronic states, in the DFT code, 2 runs (132 atoms): 26 to 39 s each on one H200.", "RPBE single point, with a search for lower electronic states, in the DFT code (132 atoms): 356 s on 16 vCPUs (AMD EPYC).", "RPBE single point, with a search for lower electronic states, in the DFT code, 2 runs (132 atoms): 26 to 37 s each on one H200.", "r²SCAN relaxation, 4 runs (132 to 133 atoms): 228 to 640 s each on 16 vCPUs (AMD EPYC, AMD EPYC 9755, Intel Xeon Platinum 8488C).", "r²SCAN single point, with a search for lower electronic states, in the DFT code (132 atoms): 282 s on one H200.", "r²SCAN single point, with a search for lower electronic states, in the DFT code, 2 runs (132 atoms): 187 to 189 s each on one H100.", "PBEsol single point, with a search for lower electronic states, in the DFT code, 2 runs (132 atoms): 36 to 37 s each on one H100.", "RPBE single point, with a search for lower electronic states, in the DFT code, 2 runs (132 atoms): 39 s each on one H100."]}